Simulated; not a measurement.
{"series": "Wet etching by HO₂⁻, as an oxidant, with 3 further water molecules: Ge(SiH₃)–H, with H or OH on the centre", "what_changes": "the number of OH groups on the centre", "about": "These values are gathered from the members' own records, and the series may have further members that aren't given here. A pair of members is compared in the methods that have both. The methods disagree on it if two put it in opposite orders, each by more than any stated margin, and it's otherwise too close to tell if one is within that margin. Signs are counted likewise. A percentage is null where the mean size is within the margin. Agreement between methods doesn't show that they're right.", "quantities": [{"quantity": "the free-energy barrier at 25 °C, in kJ/mol, as the largest rise from the separate reactants, their complex or an intermediate", "methods_and_checks": ["Each cluster is a free molecule, whose name gives the bond that breaks after a dash, or as atoms 1 and 2 of its SMILES, and one step's rate isn't a film's etch rate. The functionals' values are def2-TZVPD single points by PySCF 2.15.1, in SMD water unless another continuum is named, on B3LYP-D4's structures, which a learned potential proposed, and with B3LYP-D4's vibrations. Any CCSD(T) is Psi4 1.11's DLPNO, with MP2's correction to the basis limit and ωB97M-V's solvation. The separate reactants are the cluster alone, and the etchant with its waters, each at 1 mol/L but for water, which is pure. Every method's barrier is along the path whose top is the lowest found by ωB97M-V, though it may start from a minimum beside that path, and every method's highest free energy is on that same path, which needn't be the lowest by the other methods. These calculations missed their check against measurements. ωB97M-V's barriers are 13 kJ/mol (17%) off on average for molecules in water, and order 49 of 53 clearly different pairs rightly, but its differences are about as far off as the measured ones are large. Against films' etch rates it's 27 kJ/mol (30%) off for Si, Ge and their compounds, and 44 (54%) too low for metals' oxides. It orders only 24 of 35 clear pairs of films rightly, and wrongly makes nitride faster than silica in dilute HF, and Ge slower than Si in H₂O₂.", "In our oxidations by peroxides, ωB97M-V is on average 14 kJ/mol (about 12% of the barrier) above CCSD(T) at 100 highest saddles whose O–O is over 1.7 Å, by up to 49, but on average level with it at 292 shorter ones. So a barrier with a long O–O is probably too high, and its choice between two mechanisms with unlike O–O lengths is unreliable.", "The products' complex is the lowest oxidised form that was found, which may lie further steps beyond the last saddle."], "members": [{"member": "GeH₂(SiH₃)–H", "note": "Oxidation in one step. Its record lists a doubt.", "ωB97M-V": 151.1, "PBE0-D3(BJ)": 125.3, "r²SCAN-D4": 93.8, "LC-ωPBE-D3(BJ)": 176.4, "CCSD(T)": 126.7, "ωB97M-V in C-PCM": 158.6}, {"member": "GeH(SiH₃)(OH)–H", "note": "Oxidation in several steps.", "ωB97M-V": 127.0, "PBE0-D3(BJ)": 113.0, "r²SCAN-D4": 80.4, "LC-ωPBE-D3(BJ)": 153.9, "CCSD(T)": 121.3, "ωB97M-V in C-PCM": 125.0}, {"member": "Ge(SiH₃)(OH)₂–H", "note": "Oxidation in one step.", "ωB97M-V": 114.2, "PBE0-D3(BJ)": 99.3, "r²SCAN-D4": 63.9, "LC-ωPBE-D3(BJ)": 142.0, "ωB97M-V in C-PCM": 105.3}], "agreement": {"margin": 4.0, "all methods": {"on_each_member's_sign": {"agree": 3, "disagree": 0}, "on_each_pair's_order": {"agree": 3, "disagree": 0}}, "PBE0-D3(BJ) against ωB97M-V": {"on_each_member's_sign": {"agree": 3, "disagree": 0}, "on_each_pair's_order": {"agree": 3, "disagree": 0}, "mean_difference": -18.2, "mean_absolute_difference_as_percent_of_the_mean_size": 13.9, "mean_absolute_difference_in_changes_between_members_as_percent_of_their_mean_size": 32.0}, "r²SCAN-D4 against ωB97M-V": {"on_each_member's_sign": {"agree": 3, "disagree": 0}, "on_each_pair's_order": {"agree": 3, "disagree": 0}, "mean_difference": -51.4, "mean_absolute_difference_as_percent_of_the_mean_size": 39.3, "mean_absolute_difference_in_changes_between_members_as_percent_of_their_mean_size": 29.0}, "LC-ωPBE-D3(BJ) against ωB97M-V": {"on_each_member's_sign": {"agree": 3, "disagree": 0}, "on_each_pair's_order": {"agree": 3, "disagree": 0}, "mean_difference": 26.7, "mean_absolute_difference_as_percent_of_the_mean_size": 20.4, "mean_absolute_difference_in_changes_between_members_as_percent_of_their_mean_size": 6.8}, "ωB97M-V in C-PCM against ωB97M-V": {"on_each_member's_sign": {"agree": 3, "disagree": 0}, "on_each_pair's_order": {"agree": 3, "disagree": 0}, "mean_difference": -1.13, "mean_absolute_difference_as_percent_of_the_mean_size": 4.7, "mean_absolute_difference_in_changes_between_members_as_percent_of_their_mean_size": 44.4}, "CCSD(T) against ωB97M-V": {"on_each_member's_sign": {"agree": 2, "disagree": 0}, "on_each_pair's_order": {"agree": 1, "disagree": 0}, "mean_difference": -15.0, "mean_absolute_difference_as_percent_of_the_mean_size": 10.8, "mean_absolute_difference_in_changes_between_members_as_percent_of_their_mean_size": 77.6}}}, {"quantity": "the path's highest free energy above the separate reactants at 25 °C, in kJ/mol", "methods_and_checks": ["Each cluster is a free molecule, whose name gives the bond that breaks after a dash, or as atoms 1 and 2 of its SMILES, and one step's rate isn't a film's etch rate. The functionals' values are def2-TZVPD single points by PySCF 2.15.1, in SMD water unless another continuum is named, on B3LYP-D4's structures, which a learned potential proposed, and with B3LYP-D4's vibrations. Any CCSD(T) is Psi4 1.11's DLPNO, with MP2's correction to the basis limit and ωB97M-V's solvation. The separate reactants are the cluster alone, and the etchant with its waters, each at 1 mol/L but for water, which is pure. Every method's barrier is along the path whose top is the lowest found by ωB97M-V, though it may start from a minimum beside that path, and every method's highest free energy is on that same path, which needn't be the lowest by the other methods. These calculations missed their check against measurements. ωB97M-V's barriers are 13 kJ/mol (17%) off on average for molecules in water, and order 49 of 53 clearly different pairs rightly, but its differences are about as far off as the measured ones are large. Against films' etch rates it's 27 kJ/mol (30%) off for Si, Ge and their compounds, and 44 (54%) too low for metals' oxides. It orders only 24 of 35 clear pairs of films rightly, and wrongly makes nitride faster than silica in dilute HF, and Ge slower than Si in H₂O₂.", "In our oxidations by peroxides, ωB97M-V is on average 14 kJ/mol (about 12% of the barrier) above CCSD(T) at 100 highest saddles whose O–O is over 1.7 Å, by up to 49, but on average level with it at 292 shorter ones. So a barrier with a long O–O is probably too high, and its choice between two mechanisms with unlike O–O lengths is unreliable.", "The products' complex is the lowest oxidised form that was found, which may lie further steps beyond the last saddle."], "members": [{"member": "GeH₂(SiH₃)–H", "ωB97M-V": 151.1, "PBE0-D3(BJ)": 125.3, "r²SCAN-D4": 93.8, "LC-ωPBE-D3(BJ)": 176.4, "CCSD(T)": 126.7, "ωB97M-V in C-PCM": 158.6}, {"member": "GeH(SiH₃)(OH)–H", "ωB97M-V": 127.0, "PBE0-D3(BJ)": 113.0, "r²SCAN-D4": 80.4, "LC-ωPBE-D3(BJ)": 153.9, "CCSD(T)": 121.3, "ωB97M-V in C-PCM": 125.0}, {"member": "Ge(SiH₃)(OH)₂–H", "ωB97M-V": 114.2, "PBE0-D3(BJ)": 99.3, "r²SCAN-D4": 63.9, "LC-ωPBE-D3(BJ)": 142.0, "ωB97M-V in C-PCM": 105.3}], "agreement": {"margin": 4.0, "all methods": {"on_each_member's_sign": {"agree": 3, "disagree": 0}, "on_each_pair's_order": {"agree": 3, "disagree": 0}}, "PBE0-D3(BJ) against ωB97M-V": {"on_each_member's_sign": {"agree": 3, "disagree": 0}, "on_each_pair's_order": {"agree": 3, "disagree": 0}, "mean_difference": -18.2, "mean_absolute_difference_as_percent_of_the_mean_size": 13.9, "mean_absolute_difference_in_changes_between_members_as_percent_of_their_mean_size": 32.0}, "r²SCAN-D4 against ωB97M-V": {"on_each_member's_sign": {"agree": 3, "disagree": 0}, "on_each_pair's_order": {"agree": 3, "disagree": 0}, "mean_difference": -51.4, "mean_absolute_difference_as_percent_of_the_mean_size": 39.3, "mean_absolute_difference_in_changes_between_members_as_percent_of_their_mean_size": 29.0}, "LC-ωPBE-D3(BJ) against ωB97M-V": {"on_each_member's_sign": {"agree": 3, "disagree": 0}, "on_each_pair's_order": {"agree": 3, "disagree": 0}, "mean_difference": 26.7, "mean_absolute_difference_as_percent_of_the_mean_size": 20.4, "mean_absolute_difference_in_changes_between_members_as_percent_of_their_mean_size": 6.8}, "ωB97M-V in C-PCM against ωB97M-V": {"on_each_member's_sign": {"agree": 3, "disagree": 0}, "on_each_pair's_order": {"agree": 3, "disagree": 0}, "mean_difference": -1.13, "mean_absolute_difference_as_percent_of_the_mean_size": 4.7, "mean_absolute_difference_in_changes_between_members_as_percent_of_their_mean_size": 44.4}, "CCSD(T) against ωB97M-V": {"on_each_member's_sign": {"agree": 2, "disagree": 0}, "on_each_pair's_order": {"agree": 1, "disagree": 0}, "mean_difference": -15.0, "mean_absolute_difference_as_percent_of_the_mean_size": 10.8, "mean_absolute_difference_in_changes_between_members_as_percent_of_their_mean_size": 77.6}}}]}